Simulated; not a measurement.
{"material": "I-42m NiSi₃P₄(102) on R-3 ZnPdF₆(01-12)", "family": "junctions of semiconductors and insulators", "design": {"substrate": "ZnPdF6", "film": "NiSi3P4", "fit": 1}, "method": "One abrupt interface between two stoichiometric slabs in vacuum, at 0 K, with the film strained to the substrate. Indices are on the axes of each space group's standard setting. Each crystal was relaxed beforehand in r²SCAN+rVV10 in VASP. The learned potential PET-MAD ranked its faces and endings, and with D3 chose the arrangement, and but for magnetic metals and some other magnets set the film's thinning and inner displacements and each slab's far face, which DFT holds as they are. r²SCAN+rVV10 in our DFT code (PAW, 480 eV, dipole correction) relaxed up to 6 Å on each side of the interface, and the same atoms of each slab alone, for up to three pairs of endings. The values are those of the pair with the highest work of separation less the cost of its two cuts, which is the potential's less what the bare slabs gain in DFT. Band edges are those of the unstrained bulk crystals in HSE06, plus any spin–orbit shift from r²SCAN in VASP, lined up by the atoms' potentials in each slab's middle, and followed to the interface along any field there.", "check_against_measurements": {"summary": "The valence offsets were compared with published measurements on 103 pairs, whatever face was measured, and the conduction offsets on 40, many of them derived from measured gaps. They were 0.91 and 0.93 eV off (root mean square). Half of the valence offsets were within 0.38 eV, but 19 missed by over 1 eV, and the worst by 3.9 eV. Sorted afterwards, those with a face that is said to be made neutral by a partly filled plane, or with a warning of a field, did no better than predicting no change, and those with a gap of over 6 eV were about 1.2 eV off. The work and the dipole are unchecked. About a fifth of the library was added after this comparison: most of its magnets, ordered alloys and semimetals, every crystal of over 24 atoms, and those with Pr, Nd or a noble gas.", "properties": {"valence offset": {"bar": "missed, with a mean error in a change of 0.92 eV, against a bar of 0.35 and 1.76 for predicting no change", "least_change_taken_as_resolved": "0.95 eV"}, "conduction offset": {"bar": "missed, with a mean error in a change of 0.70 eV, against a bar of 0.35 and 1.42 for predicting no change", "least_change_taken_as_resolved": "0.95 eV"}}}, "known_limit": "Our DFT code often warns that a k-mesh, which is shifted off Γ, lacks the crystal's symmetry. For 107 bulk crystals with that warning, the HSE06 gaps were within 0.1 eV of VASP's. Its effect on the slabs is untested.", "warnings": ["Nothing tests how far the two crystals would react in time, or whether this interface could be grown. Other faces, endings or oxygen contents can give very different values."], "caution": "Some of these results are doubtful; see the notes after them.", "substrate": {"formula": "ZnPdF6", "space_group": "R-3", "lattice_lengths_A": [4.864, 4.864, 13.649], "face": "(01-12)", "cells_in_the_ending": 1, "outer_planes_before_relaxing": "F, F₂ at 1.2 Å, ZnPd at 1.7 Å, F₂ at 2.3 Å (the cut goes through a plane of F₂, and leaves it partly filled, with F)", "on_the_relaxed_bare_face": "each element's outermost atom lies at a depth of 0.0 Å for F, 1.7 Å for Pd and 1.9 Å for Zn", "hse06_gap_eV": 3.9, "r2scan_rvv10_gap_without_spin_orbit_coupling_eV": 2.19, "spin_orbit_coupling_included": true, "bare_ionisation_energy_eV": 11.02, "bare_electron_affinity_eV": 7.12}, "film": {"formula": "NiSi3P4", "space_group": "I-42m", "lattice_lengths_A": [5.155, 5.155, 10.338], "face": "(102)", "cells_in_the_ending": 1, "outer_planes_before_relaxing": "NiSi₃P₄, NiSi₃P₄ at 1.9 Å", "on_the_relaxed_bare_face": "each element's outermost atom lies at a depth of 0.0 Å for P, 1.3 Å for Si and 1.4 Å for Ni", "note": "The lattice lengths are the unstrained crystal's, and the bare levels the strained film's.", "hse06_gap_eV": 0.91, "r2scan_rvv10_gap_without_spin_orbit_coupling_eV": 0.42, "spin_orbit_coupling_included": false, "bare_ionisation_energy_eV": 5.56, "bare_electron_affinity_eV": 4.65}, "fit": "1 cell of NiSi₃P₄(102) on 3 of ZnPdF₆(01-12), with [010] along [01-1-1], in 78.0 Å² and 248 atoms; the film is strained by +3.7% and −0.1% in the plane and −1.3% along its normal", "values": {"valence_offset_eV": 3.06, "conduction_offset_eV": 0.07, "work_of_separation_J_per_m2": 2.79, "shortest_distance_across_A": 1.61, "interface_dipole_eV": -2.4, "alignment": "between types I and II, as the two conduction edges are nearly level"}, "standard_errors": {}, "definitions": {"valence_offset_eV": "The film's valence edge less the substrate's.", "conduction_offset_eV": "The film's conduction edge less the substrate's.", "work_of_separation_J_per_m2": "The energy to part the interface into two relaxed slabs, with the film still strained.", "shortest_distance_across_A": "The shortest distance between an atom of the substrate and one of the film.", "interface_dipole_eV": "How far joining raises the film's levels against the substrate's, from where a common vacuum level puts them."}, "search": ["the learned potential PET-MAD, with D3's dispersion, relaxed 32 placings, and has a work of separation of 3.03 J/m² for this one", "ZnPdF₆ ends, before relaxing and in one cell of its face, in F, F₂ at 1.2 Å, ZnPd at 1.7 Å, F₂ at 2.3 Å (the cut goes through a plane of F₂, and leaves it partly filled, with F)", "NiSi₃P₄ ends, before relaxing and in one cell of its face, in NiSi₃P₄, NiSi₃P₄ at 1.9 Å"], "other_endings": [], "bonding": "shortest distance across 1.61 Å (Si–F, the film's atom first); contacts within 1.17 times their covalent radii and 0.7 Å of both atoms' shortest: Si–F 9.0 per nm² at 1.61–1.73 Å, Ni–F 1.3 per nm² at 2.06 Å, P–Pd 2.6 per nm² at 2.23–2.69 Å", "structure": {"cell_A": [[0.0, 5.347, 0.0], [-14.593, 0.0, 0.0], [0.0, 0.0, 60.48]], "symbols": "F F F Zn Pd F F F F F F Zn Pd F F F F F F Zn Pd F F F F F F Zn Pd F F F F F F Zn Pd F F F F F F Zn Pd F F F F F F Zn Pd F F F F F F Zn Pd F F F F F F Zn Pd F F F F F F Zn Pd F F F F F F Zn Pd F F F F F F Zn Pd F F F F F F Zn Pd F F F F F F Zn Pd F F F F F F Zn Pd F F F F F F Zn Pd F F F F F F Zn Pd F F F F F F Zn Pd F F F P P Ni Si Si Si P P P P Ni Si Si Si P P P P Ni Si Si Si P P P P Ni Si Si Si P P P P Ni Si Si Si P P P P Ni Si Si Si P P P P Ni Si Si Si P P P P Ni Si Si Si P P P P Ni Si Si Si P P P P Ni Si Si Si P P P P Ni Si Si Si P P P P Ni Si Si Si P P P P Ni Si Si Si P P", "substrate_atoms": 144, "positions_from_the_learned_potential_A": [[-9.03, 2.52, 7.71], [-6.42, 3.33, 8.86], [-5.75, 0.67, 8.85], [-7.23, 4.96, 9.6], [-9.74, 2.31, 9.41], [-8.9, 3.96, 9.95], [-8.2, 1.28, 9.93], [-5.62, 2.07, 11.22], [-6.48, 4.76, 11.39], [-8.84, 0.15, 12.51], [-8.1, 2.87, 12.53], [-9.74, 1.85, 13.07], [-7.29, 4.52, 13.12], [-6.5, 0.83, 13.66], [-5.73, 3.56, 13.68], [-8.06, 4.28, 14.85], [-8.96, 1.62, 14.94], [-6.43, 2.34, 16.12], [-5.66, 5.07, 16.13], [-7.3, 4.05, 16.69], [-9.73, 1.38, 16.69], [-8.93, 3.04, 17.25], [-8.17, 0.42, 17.26], [-5.63, 1.15, 18.44], [-6.53, 3.83, 18.53], [-8.86, 4.55, 19.7], [-8.09, 1.94, 19.72], [-9.73, 0.92, 20.28], [-7.3, 3.59, 20.28], [-6.5, 5.25, 20.83], [-5.73, 2.63, 20.85], [-8.06, 3.36, 22.02], [-8.96, 0.7, 22.11], [-6.43, 1.42, 23.29], [-5.66, 4.15, 23.3], [-7.25, 3.1, 23.79], [-9.76, 0.47, 23.85], [-8.94, 2.13, 24.47], [-8.3, 4.7, 24.54], [-5.57, 0.16, 25.68], [-6.84, 2.88, 25.76], [-9.22, 2.36, 27.41], [-8.21, 4.96, 27.1], [-9.57, 3.8, 26.12], [-7.63, 1.34, 27.88], [-6.77, 2.97, 28.53], [-6.03, 0.22, 28.25], [-9.36, 3.63, 29.67], [-4.17, 2.52, 7.71], [-1.56, 3.33, 8.86], [-0.88, 0.67, 8.85], [-2.36, 4.96, 9.6], [-4.88, 2.31, 9.41], [-4.03, 3.96, 9.95], [-3.33, 1.28, 9.93], [-0.75, 2.07, 11.22], [-1.61, 4.76, 11.39], [-3.97, 0.15, 12.51], [-3.23, 2.87, 12.53], [-4.88, 1.85, 13.07], [-2.43, 4.52, 13.12], [-1.64, 0.83, 13.66], [-0.87, 3.56, 13.68], [-3.2, 4.28, 14.85], [-4.1, 1.62, 14.94], [-1.56, 2.34, 16.12], [-0.8, 5.07, 16.13], [-2.43, 4.05, 16.69], [-4.86, 1.38, 16.69], [-4.07, 3.04, 17.25], [-3.3, 0.42, 17.26], [-0.77, 1.15, 18.44], [-1.66, 3.83, 18.53], [-4.0, 4.55, 19.7], [-3.23, 1.94, 19.72], [-4.86, 0.92, 20.28], [-2.43, 3.59, 20.28], [-1.64, 5.25, 20.83], [-0.87, 2.63, 20.85], [-3.2, 3.36, 22.02], [-4.1, 0.7, 22.11], [-1.56, 1.42, 23.29], [-0.8, 4.15, 23.3], [-2.41, 3.13, 23.88], [-4.85, 0.45, 23.87], [-4.02, 2.09, 24.48], [-3.32, 4.81, 24.48], [-0.89, 0.17, 25.49], [-1.73, 2.99, 25.88], [-4.16, 3.02, 27.16], [-3.41, 0.45, 28.48], [-5.85, 3.99, 26.96], [-2.54, 1.85, 27.23], [-2.23, 3.99, 29.55], [-0.94, 0.8, 27.75], [-4.61, 4.17, 29.86], [-13.89, 2.52, 7.71], [-11.29, 3.33, 8.86], [-10.61, 0.67, 8.85], [-12.09, 4.96, 9.6], [-0.01, 2.31, 9.41], [-13.76, 3.96, 9.95], [-13.06, 1.28, 9.93], [-10.48, 2.07, 11.22], [-11.34, 4.76, 11.39], [-13.7, 0.15, 12.51], [-12.96, 2.87, 12.53], [-0.01, 1.85, 13.07], [-12.16, 4.52, 13.12], [-11.37, 0.83, 13.66], [-10.6, 3.56, 13.68], [-12.93, 4.28, 14.85], [-13.83, 1.62, 14.94], [-11.29, 2.34, 16.12], [-10.52, 5.07, 16.13], [-12.16, 4.05, 16.69], [0.0, 1.38, 16.69], [-13.8, 3.04, 17.25], [-13.03, 0.42, 17.26], [-10.5, 1.15, 18.44], [-11.39, 3.83, 18.53], [-13.72, 4.55, 19.7], [-12.96, 1.94, 19.72], [0.0, 0.92, 20.28], [-12.16, 3.59, 20.28], [-11.37, 5.25, 20.83], [-10.6, 2.63, 20.85], [-12.93, 3.36, 22.02], [-13.83, 0.7, 22.11], [-11.29, 1.42, 23.29], [-10.52, 4.15, 23.3], [-12.17, 3.13, 23.92], [-0.01, 0.46, 23.83], [-13.8, 2.09, 24.47], [-13.14, 4.8, 24.61], [-10.46, 0.2, 25.61], [-11.26, 3.02, 25.67], [-13.71, 3.06, 27.1], [-12.88, 0.37, 27.68], [-14.36, 4.78, 26.86], [-12.55, 2.1, 28.57], [-11.77, 3.84, 29.49], [-10.34, 0.11, 28.36], [-14.3, 4.28, 29.39], [-4.95, 1.1, 52.02], [-12.13, 1.16, 52.17], [-14.02, 0.33, 51.42], [-6.99, 0.36, 51.39], [-3.14, 0.2, 50.93], [-10.18, 0.39, 51.47], [-1.4, 0.96, 52.08], [-8.53, 1.01, 52.77], [-14.0, 3.82, 50.37], [-6.95, 3.7, 50.3], [-8.54, 2.0, 50.5], [-1.11, 2.29, 50.36], [-12.19, 2.41, 50.37], [-5.0, 2.47, 50.26], [-10.22, 3.7, 50.33], [-3.04, 3.53, 50.08], [-8.59, 1.09, 48.5], [-1.28, 1.08, 48.45], [-3.12, 5.19, 48.61], [-10.39, 5.06, 48.52], [-6.79, 5.05, 48.47], [-13.99, 5.14, 48.51], [-4.94, 1.06, 48.44], [-12.15, 1.16, 48.39], [-3.09, 3.85, 46.75], [-10.47, 3.76, 46.69], [-12.22, 2.48, 46.68], [-4.9, 2.47, 46.67], [-1.26, 2.46, 46.67], [-8.56, 2.47, 46.67], [-13.96, 3.75, 46.65], [-6.72, 3.83, 46.59], [-12.21, 1.17, 44.95], [-5.0, 1.08, 44.89], [-6.74, 5.15, 44.87], [-14.02, 5.15, 44.87], [-10.38, 5.13, 44.86], [-3.09, 5.14, 44.87], [-8.48, 1.08, 44.85], [-1.24, 1.16, 44.79], [-6.73, 3.85, 43.15], [-14.11, 3.76, 43.09], [-1.26, 2.48, 43.07], [-8.54, 2.47, 43.07], [-4.9, 2.46, 43.06], [-12.2, 2.47, 43.07], [-3.0, 3.75, 43.05], [-10.36, 3.83, 42.99], [-1.25, 1.17, 41.35], [-8.63, 1.08, 41.29], [-10.38, 5.15, 41.27], [-3.06, 5.15, 41.27], [-14.02, 5.13, 41.26], [-6.73, 5.14, 41.27], [-12.12, 1.08, 41.25], [-4.88, 1.16, 41.18], [-10.37, 3.85, 39.55], [-3.16, 3.76, 39.48], [-4.9, 2.48, 39.47], [-12.18, 2.47, 39.47], [-8.54, 2.46, 39.46], [-1.25, 2.47, 39.47], [-6.64, 3.75, 39.45], [-14.0, 3.83, 39.38], [-4.89, 1.17, 37.75], [-12.27, 1.08, 37.68], [-14.01, 5.15, 37.67], [-6.7, 5.15, 37.67], [-3.06, 5.13, 37.66], [-10.36, 5.14, 37.67], [-1.17, 1.08, 37.65], [-8.52, 1.16, 37.58], [-14.01, 3.85, 35.94], [-6.79, 3.76, 35.88], [-8.54, 2.48, 35.87], [-1.23, 2.47, 35.86], [-12.18, 2.46, 35.86], [-4.89, 2.47, 35.86], [-10.28, 3.75, 35.85], [-3.04, 3.83, 35.78], [-8.57, 1.19, 34.11], [-1.3, 1.12, 34.08], [-3.05, 5.21, 34.16], [-10.33, 5.07, 33.98], [-6.72, 5.19, 34.06], [-14.02, 5.14, 34.05], [-4.81, 1.11, 34.09], [-12.15, 1.14, 33.97], [-3.04, 4.0, 32.36], [-10.4, 3.74, 32.16], [-12.16, 2.42, 32.25], [-4.79, 2.58, 32.38], [-1.29, 2.55, 32.26], [-8.52, 2.41, 32.12], [-13.92, 3.77, 32.26], [-6.7, 3.85, 32.21], [-12.12, 1.09, 30.52], [-4.93, 1.35, 30.62], [-6.45, 5.17, 30.51], [-14.12, 5.33, 30.58], [-10.46, 4.83, 29.83], [-3.24, 5.16, 30.04], [-8.3, 0.88, 30.39], [-1.3, 1.28, 30.46]], "relaxed_positions_A": [[-9.03, 2.52, 7.71], [-6.42, 3.33, 8.86], [-5.75, 0.67, 8.85], [-7.23, 4.96, 9.6], [-9.74, 2.31, 9.41], [-8.9, 3.96, 9.95], [-8.2, 1.28, 9.93], [-5.62, 2.07, 11.22], [-6.48, 4.76, 11.39], [-8.84, 0.15, 12.51], [-8.1, 2.87, 12.53], [-9.74, 1.85, 13.07], [-7.29, 4.52, 13.12], [-6.5, 0.83, 13.66], [-5.73, 3.56, 13.68], [-8.06, 4.28, 14.85], [-8.96, 1.62, 14.94], [-6.43, 2.34, 16.12], [-5.66, 5.07, 16.13], [-7.3, 4.05, 16.69], [-9.73, 1.38, 16.69], [-8.93, 3.04, 17.25], [-8.17, 0.42, 17.26], [-5.63, 1.15, 18.44], [-6.53, 3.83, 18.53], [-8.86, 4.55, 19.7], [-8.09, 1.94, 19.72], [-9.73, 0.92, 20.28], [-7.3, 3.59, 20.28], [-6.5, 5.25, 20.83], [-5.73, 2.63, 20.85], [-8.06, 3.36, 22.02], [-8.96, 0.7, 22.11], [-6.43, 1.42, 23.29], [-5.66, 4.15, 23.3], [-7.28, 3.11, 23.86], [-9.75, 0.47, 23.84], [-8.94, 2.11, 24.42], [-8.22, 4.81, 24.46], [-5.58, 0.18, 25.64], [-6.79, 2.9, 25.75], [-9.34, 2.37, 27.39], [-8.27, 5.02, 27.07], [-9.91, 4.04, 26.58], [-7.72, 1.4, 27.88], [-6.9, 3.08, 28.53], [-6.1, 0.3, 28.19], [-9.49, 3.53, 29.68], [-4.17, 2.52, 7.71], [-1.56, 3.33, 8.86], [-0.88, 0.67, 8.85], [-2.36, 4.96, 9.6], [-4.88, 2.31, 9.41], [-4.03, 3.96, 9.95], [-3.33, 1.28, 9.93], [-0.75, 2.07, 11.22], [-1.61, 4.76, 11.39], [-3.97, 0.15, 12.51], [-3.23, 2.87, 12.53], [-4.88, 1.85, 13.07], [-2.43, 4.52, 13.12], [-1.64, 0.83, 13.66], [-0.87, 3.56, 13.68], [-3.2, 4.28, 14.85], [-4.1, 1.62, 14.94], [-1.56, 2.34, 16.12], [-0.8, 5.07, 16.13], [-2.43, 4.05, 16.69], [-4.86, 1.38, 16.69], [-4.07, 3.04, 17.25], [-3.3, 0.42, 17.26], [-0.77, 1.15, 18.44], [-1.66, 3.83, 18.53], [-4.0, 4.55, 19.7], [-3.23, 1.94, 19.72], [-4.86, 0.92, 20.28], [-2.43, 3.59, 20.28], [-1.64, 5.25, 20.83], [-0.87, 2.63, 20.85], [-3.2, 3.36, 22.02], [-4.1, 0.7, 22.11], [-1.56, 1.42, 23.29], [-0.8, 4.15, 23.3], [-2.4, 3.13, 23.94], [-4.86, 0.45, 23.86], [-4.05, 2.09, 24.46], [-3.32, 4.82, 24.46], [-0.84, 0.17, 25.5], [-1.78, 3.0, 25.89], [-4.23, 3.08, 27.13], [-3.55, 0.49, 28.5], [-5.91, 4.05, 27.0], [-2.65, 1.88, 27.27], [-2.4, 3.99, 29.5], [-1.1, 0.73, 27.76], [-4.76, 4.2, 29.83], [-13.89, 2.52, 7.71], [-11.29, 3.33, 8.86], [-10.61, 0.67, 8.85], [-12.09, 4.96, 9.6], [-0.01, 2.31, 9.41], [-13.76, 3.96, 9.95], [-13.06, 1.28, 9.93], [-10.48, 2.07, 11.22], [-11.34, 4.76, 11.39], [-13.7, 0.15, 12.51], [-12.96, 2.87, 12.53], [-0.01, 1.85, 13.07], [-12.16, 4.52, 13.12], [-11.37, 0.83, 13.66], [-10.6, 3.56, 13.68], [-12.93, 4.28, 14.85], [-13.83, 1.62, 14.94], [-11.29, 2.34, 16.12], [-10.52, 5.07, 16.13], [-12.16, 4.05, 16.69], [0.0, 1.38, 16.69], [-13.8, 3.04, 17.25], [-13.03, 0.42, 17.26], [-10.5, 1.15, 18.44], [-11.39, 3.83, 18.53], [-13.72, 4.55, 19.7], [-12.96, 1.94, 19.72], [0.0, 0.92, 20.28], [-12.16, 3.59, 20.28], [-11.37, 5.25, 20.83], [-10.6, 2.63, 20.85], [-12.93, 3.36, 22.02], [-13.83, 0.7, 22.11], [-11.29, 1.42, 23.29], [-10.52, 4.15, 23.3], [-12.14, 3.12, 23.95], [-0.01, 0.46, 23.83], [-13.8, 2.1, 24.41], [-13.1, 4.82, 24.5], [-10.51, 0.3, 25.59], [-11.33, 3.11, 25.74], [-13.81, 2.98, 27.05], [-12.96, 0.29, 27.57], [-14.54, 4.68, 27.01], [-12.71, 1.99, 28.59], [-11.93, 3.74, 29.49], [-10.42, -0.09, 28.39], [-14.41, 4.28, 29.37], [-5.04, 1.11, 52.08], [-12.22, 1.17, 52.23], [-14.11, 0.34, 51.47], [-7.08, 0.37, 51.45], [-3.23, 0.21, 50.99], [-10.27, 0.4, 51.53], [-1.49, 0.97, 52.14], [-8.62, 1.03, 52.83], [-14.09, 3.83, 50.43], [-7.04, 3.71, 50.36], [-8.64, 2.01, 50.56], [-1.2, 2.3, 50.42], [-12.28, 2.42, 50.43], [-5.1, 2.48, 50.32], [-10.31, 3.71, 50.39], [-3.14, 3.54, 50.13], [-8.68, 1.1, 48.56], [-1.37, 1.09, 48.5], [-3.21, 5.2, 48.66], [-10.48, 5.07, 48.57], [-6.88, 5.06, 48.53], [-14.08, 5.15, 48.57], [-5.03, 1.07, 48.5], [-12.24, 1.17, 48.45], [-3.18, 3.86, 46.81], [-10.56, 3.77, 46.75], [-12.31, 2.49, 46.73], [-4.99, 2.48, 46.73], [-1.36, 2.47, 46.72], [-8.65, 2.48, 46.73], [-14.05, 3.77, 46.71], [-6.81, 3.84, 46.64], [-12.3, 1.18, 45.01], [-5.09, 1.09, 44.94], [-6.83, 5.16, 44.93], [-14.11, 5.16, 44.93], [-10.47, 5.15, 44.92], [-3.18, 5.15, 44.93], [-8.57, 1.09, 44.91], [-1.33, 1.17, 44.84], [-6.82, 3.86, 43.21], [-14.2, 3.77, 43.14], [-1.35, 2.49, 43.13], [-8.63, 2.48, 43.13], [-4.99, 2.47, 43.12], [-12.29, 2.48, 43.13], [-3.1, 3.77, 43.11], [-10.45, 3.84, 43.04], [-1.34, 1.18, 41.41], [-8.72, 1.09, 41.34], [-10.47, 5.16, 41.33], [-3.16, 5.16, 41.32], [-14.11, 5.15, 41.32], [-6.82, 5.15, 41.32], [-12.21, 1.09, 41.31], [-4.97, 1.17, 41.24], [-10.46, 3.86, 39.6], [-3.25, 3.77, 39.54], [-4.99, 2.49, 39.53], [-12.27, 2.48, 39.52], [-8.63, 2.47, 39.52], [-1.34, 2.48, 39.52], [-6.73, 3.77, 39.51], [-14.09, 3.84, 39.44], [-4.98, 1.18, 37.8], [-12.36, 1.09, 37.74], [-14.1, 5.16, 37.73], [-6.79, 5.16, 37.72], [-3.15, 5.15, 37.72], [-10.45, 5.15, 37.72], [-1.26, 1.09, 37.7], [-8.61, 1.17, 37.64], [-14.1, 3.86, 36.0], [-6.88, 3.77, 35.94], [-8.63, 2.49, 35.92], [-1.32, 2.48, 35.92], [-12.27, 2.47, 35.91], [-4.98, 2.48, 35.92], [-10.37, 3.77, 35.9], [-3.13, 3.84, 35.84], [-8.65, 1.2, 34.18], [-1.39, 1.12, 34.14], [-3.14, 5.2, 34.19], [-10.43, 5.08, 34.03], [-6.82, 5.21, 34.14], [-14.1, 5.14, 34.1], [-4.88, 1.09, 34.16], [-12.24, 1.14, 34.01], [-3.14, 3.98, 32.38], [-10.49, 3.71, 32.23], [-12.26, 2.39, 32.27], [-4.89, 2.56, 32.43], [-1.37, 2.52, 32.3], [-8.59, 2.4, 32.2], [-14.0, 3.75, 32.31], [-6.77, 3.86, 32.28], [-12.17, 1.03, 30.53], [-5.06, 1.38, 30.63], [-6.5, 5.1, 30.49], [-14.17, 5.28, 30.62], [-10.62, 4.68, 29.91], [-3.35, 5.17, 30.06], [-8.31, 0.87, 30.45], [-1.37, 1.25, 30.5]], "largest_force_eV_per_A": 0.128}, "notes_on_the_results": {"warnings": ["ZnPdF₆'s bare levels, and so the dipole, are those of its partly filled plane, and may be far from a real surface's. So may the line-up, where the crystals hardly bond.", "The slab of NiSi₃P₄ carries a field, by which its levels are put 0.24 eV higher at the interface than in its middle. The values are less sure for that.", "Alone, the slab of NiSi₃P₄ has states deep in its gap, as a face that isn't fully reconstructed does. Its bare levels, the dipole and the work may therefore be far from a real surface's, and so may the line-up where the crystals hardly bond.", "The joined cell has rearranged, moving an atom of F in ZnPdF₆ by 2.4 Å, and another search could end elsewhere.", "The crystals have begun to react or mix, and the values include that. These atoms have lost at least half of their shortest bonds to their own crystal, and are bonded to the other: 4 F of ZnPdF₆ (from Pd to Si), 3 F of ZnPdF₆ (from Zn to Si) and 1 Pd of ZnPdF₆ (from F to P)."]}, "run_times": ["structure search with the learned potential PET-MAD and D3 (248 atoms): 716 s on 16 vCPUs (AMD EPYC).", "r²SCAN+rVV10 potentials and edges of a bulk crystal in our DFT code, 2 runs (8 atoms): 7 to 8 s each on 16 vCPUs (AMD EPYC, Intel Xeon).", "HSE06 band edges of a bulk crystal in our DFT code, 2 runs (8 atoms): 8 to 15 s each on 16 vCPUs (AMD EPYC).", "r²SCAN+rVV10 relaxation of a slab in our DFT code, 4 runs (104 to 248 atoms): 171 to 3,644 s each on 16 vCPUs (Intel Xeon).", "r²SCAN+rVV10 single point of a slab in our DFT code, 3 runs (104 to 248 atoms): 98 to 519 s each on 16 vCPUs (Intel Xeon)."]}